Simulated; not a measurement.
{"formula": "Cd4Al6O12Se", "space_group": "I-43m", "property": "band gap", "method": {"name": "HSE06, without phonons or spin–orbit coupling, but for the values that name the coupling", "program": "dft", "known_error": "In our tests on crystals other than halides to which it gave 4 to 6 eV, HSE06 missed 14 measured band gaps by 0.4 eV on average, nearly always too narrow, and 28 edges of absorption by as much, either way."}, "values": {"band_gap_eV": 4.08, "gap_type": "indirect", "valence_top_at": "P", "conduction_bottom_at": "Γ", "least_direct_gap_eV": 4.11, "least_direct_gap_at": "Γ", "band_gap_with_spin_orbit_eV": 4.04}, "structure": {"cell": {"a": 8.896}, "sites": [["Cd", "8c", 0.1713, 0.1713, 0.1713], ["Al", "12d", 0.25, 0.5, 0], ["O", "24g", 0.1416, 0.1416, 0.4157], ["Se", "2a", 0, 0, 0]], "relaxed_in": "r²SCAN", "starting_structure": "a guess, made by putting other elements into another crystal's structure, and relaxing or resizing it with learned potentials"}, "ground_state": {"method": "r²SCAN", "program": "dft", "energy_above_hull_meV_per_atom": 0, "band_gap_eV": 3.22, "magnetic_order": "none"}, "notes_on_the_results": {"notes": ["The gap with spin–orbit coupling is HSE06's, less the 0.04 eV that the coupling takes from the gap in r²SCAN on this structure."]}, "run_times": {"this_property": ["HSE06 single point with band energies (23 atoms, 3×3×3 k-mesh, bands at 3 k-points): 38 s on 16 vCPUs (Intel Xeon).", "r²SCAN+SOC single point with band energies (23 atoms, 3×3×3 k-mesh, with a search for the band edges over many further k-points): 68 s on 16 vCPUs (Intel Xeon).", "Together these used 28 vCPU-minutes.", "Of these, the runs added for a study of the band edges with spin–orbit coupling (methods run: r²SCAN+SOC) used 18 vCPU-minutes.", "A calculation may also rest on runs that weren't added for it."]}}